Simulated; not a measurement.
{"property": "how strain changes a point defect's energies", "host": "zircon-type ZrSiO4", "formula": "ZrSiO4", "defect": "Y on a site of Zr paired with Y on a site of Zr", "symbol": "Y_Zr–Y_Zr", "method": "Plane-wave PAW DFT, in a supercell of 180 sites with one k-point away from Γ, Gaussian smearing of 0.01 eV and no symmetry, at 0 K and without vibrations, dispersion or spin–orbit coupling. Each charge starts from its own lowest site, structure and spin, which a search of many sites, rebonded shapes and random moves had found in r²SCAN and HSE06, without strain and with an older build. HSE06 relaxed the atoms to 0.005 eV/Å without strain, and to 0.01 at each strain of the series. DD-r²SCAN, r²SCAN and HSEsol each moved the atoms again, without strain. Each method has its own lattice and elastic constants, and its cutoff's middle is 510 eV in HSE06, 570 eV in DD-r²SCAN, 570 eV in r²SCAN and 570 eV in HSEsol. DD-r²SCAN is a dielectric-dependent global hybrid on r²SCAN, whose 25.7% of exact exchange is the inverse of r²SCAN's optical permittivity. Each relaxed cell was searched for lower electronic states, with an open shell's net spin held. A strained one starts from the unstrained structure and magnetic order, so another form may come lower under strain. Dipoles come from the stress less the perfect supercell's, averaged over the defect's own symmetry. Charged formation energies have Kumagai and Oba's correction, with r²SCAN's static permittivity and its slope in the strain. Their dipoles take the band edge's own slope, in place of the program's estimated offset.", "known_error": "Against measurements, and as a share of their mean size, HSE06 missed the volumes of 12 dopants in Si, Ge, GaAs and diamond by 20% on average, the pressure shifts of 16 levels in Si, Ge, GaAs and InP by 19%, and the traceless dipoles of 6 defects in Si and diamond by 26%, with every clear sign right. Most of those levels' shifts are largely the band's own. No other host was checked, and so no oxide or nitride.", "definitions": "Strain and stress are positive in tension. The conventional cell's a lies along x and its b in the plane of x and y, and tensors are listed as xx, yy, zz, yz, xz and xy. The elastic dipole is minus the formation energy's slope in the strain, with the atoms' chemical potentials fixed. The relaxation volume is that energy's slope in the pressure, where 1 Å³ is 6.24 meV/GPa. It's the crystal's change of volume at a fixed number of sites. An atom's listed neighbours are only its nearest, and may leave out bonds that are over about a tenth longer. A charged defect's values depend on where its electrons go, and have the Fermi level tied to the valence band's top unless they name the conduction band. Where a strain splits either edge, dipoles and slopes take its mean, while the series takes the highest valence state and the lowest conduction one. Under biaxial strain the crystal is a film on the named plane with a free face, and under uniaxial stress a bar along the named direction with free sides, both by linear elasticity. Slopes are for the printed orientation under each equivalent plane or direction. The series takes at each sign the one that lowers the energy most, as if the defect could turn. Each charge is oriented and turned by itself, so the difference of two charges' printed slopes needn't be a level's. The values hold only for the printed form and its copies under the host's symmetry. Any form on an unlike site or along an unlike bond wasn't strained, though it can lie close in energy and have slopes of the other sign.", "notes": ["At the charge 0: Another spin lay close in the search, so the spin is uncertain.", "At the charge -2: In the search this pair lay above its separated parts at every Fermi level, so it isn't bound, and would last only while they can't move.", "All the methods share a supercell and k-point that needn't have the host's symmetry. Where an unpaired electron has nearly equal orbitals to choose from, that can pick one or turn the dipole.", "r²SCAN has no value for the charge 0, since its spin was shared out differently.", "r²SCAN has no value for the charge -1, since its spin was shared out differently."], "host_crystal": {"space_group": "I4_1/amd", "a_b_c_Å": {"HSE06": [6.616, 6.616, 5.966], "DD-r²SCAN": [6.585, 6.585, 5.952], "r²SCAN": [6.623, 6.623, 5.988], "HSEsol": [6.574, 6.574, 5.936]}, "volume_per_atom_Å3": {"HSE06": 10.88, "DD-r²SCAN": 10.75, "r²SCAN": 10.94, "HSEsol": 10.69}, "bulk_modulus_GPa": {"HSE06": 223, "DD-r²SCAN": 238, "r²SCAN": 223, "HSEsol": 236}, "elastic_constants_in_HSE06_GPa": {"C11": 415, "C12": 65, "C13": 156, "C33": 491, "C44": 111, "C66": 50}, "band_gap_eV": {"HSE06": 6.49, "DD-r²SCAN": 7.79, "r²SCAN": 5.24, "HSEsol": 6.54}, "gap_under_pressure_meV_per_GPa": {"HSE06": 27.5, "DD-r²SCAN": 26.8, "r²SCAN": 27.6, "HSEsol": 25.3}, "dipole_to_add_per_unit_charge_for_the_conduction_band_in_HSE06_eV": [6.3, 6.3, 5.6, 0.0, 0.0, 0.0]}, "states": [{"charge": 0, "net_spin_μB": 2, "structure_in_HSE06": {"point_group_within_0.04_Å": "2/m", "in_words": "One Y has 8 O at 2.14 to 2.46 Å and 1 Si at 2.97 Å, and lies 0.16 Å from a site of Zr, which in the perfect crystal has 8 neighbours at a mean 2.20 Å. One Y has 8 O at 2.14 to 2.46 Å and 1 Si at 2.98 Å, and lies 0.16 Å from a site of Zr, which in the perfect crystal has 8 neighbours at a mean 2.20 Å. The largest moments, in μB, are 0.73 on O and 0.73 on O.", "nearest_atoms_Å": ["Y -1.81 0.00 -0.79", "Y 1.81 0.00 0.79", "O 3.92 0.00 1.14", "O -3.92 0.00 -1.14", "O 1.58 -2.15 0.31", "O 1.60 2.15 0.32", "O -1.60 -2.15 -0.32", "O -1.58 2.15 -0.31", "O 1.65 -1.25 2.74", "O 1.66 1.25 2.75", "O -1.65 1.25 -2.74", "O -1.66 -1.26 -2.75", "O 0.50 -0.01 -1.29", "O -0.50 0.01 1.29", "O 3.00 -0.01 -1.24", "O -3.00 0.00 1.24", "Si -1.65 0.00 -3.76", "Si 1.65 0.00 3.76"]}, "Bader_charges_and_volumes_in_HSE06": "Y +2.32 e and 11.1 Å³; Y +2.32 e and 11.1 Å³; the perfect host's O -1.53 e and 13.3 Å³; the perfect host's Si +3.30 e and 2.8 Å³; the perfect host's Zr +2.81 e and 9.5 Å³", "elastic_dipole_eV": {"HSE06": [29.7, 20.5, 25.2, 0.0, -0.3, 0.0], "DD-r²SCAN": [32.5, 21.0, 26.2, 0.0, -0.1, 0.0], "HSEsol": [29.3, 20.9, 24.3, 0.0, -0.3, 0.0]}, "relaxation_volume_Å3": {"HSE06": 18.0, "DD-r²SCAN": 17.9, "HSEsol": 16.9}, "slopes_of_the_formation_energy": {"meV_per_%_of_biaxial_strain": {"(0 0 1)": {"HSE06": -343, "DD-r²SCAN": -370, "HSEsol": -348}}, "meV_per_%_of_strain_under_uniaxial_stress": {"[1 0 0]": {"HSE06": -212, "DD-r²SCAN": -236, "HSEsol": -209}, "[0 1 0]": {"HSE06": -116, "DD-r²SCAN": -116, "HSEsol": -121}}}}, {"charge": -1, "net_spin_μB": 1, "structure_in_HSE06": {"point_group_within_0.04_Å": "m", "in_words": "One Y has 8 O at 2.22 to 2.47 Å, 1 Si at 2.96 Å and 1 Si at 3.14 Å, and lies on a site of Zr, which in the perfect crystal has 8 neighbours at a mean 2.20 Å. One Y has 8 O at 2.17 to 2.38 Å and 2 Si at 2.98 to 3.03 Å, and lies on a site of Zr, which in the perfect crystal has 8 neighbours at a mean 2.20 Å. The largest moments, in μB, are 0.72 on O.", "nearest_atoms_Å": ["Y 1.72 0.00 0.76", "Y -1.72 0.00 -0.76", "O -3.85 0.00 -1.18", "O 1.67 2.17 0.28", "O -0.46 0.00 1.17", "O 3.91 -0.01 1.10", "O -1.59 2.19 -0.40", "O 1.65 -2.17 0.27", "O -1.60 -2.20 -0.40", "O 1.72 -1.26 2.72", "O 1.72 1.26 2.72", "O 0.53 0.00 -1.40", "O -2.95 0.00 1.24", "O -1.60 1.25 -2.78", "O -1.62 -1.26 -2.78", "O 3.02 -0.01 -1.28", "Si 1.70 0.00 3.72", "Si -1.66 0.00 2.21", "Si -1.60 -0.01 -3.79", "Si 1.88 -0.01 -2.38"]}, "Bader_charges_and_volumes_in_HSE06": "Y +2.32 e and 11.1 Å³; Y +2.32 e and 11.1 Å³", "elastic_dipole_eV": {"HSE06": [26.0, 22.7, 25.6, 0.0, -0.5, 0.0], "DD-r²SCAN": [27.8, 23.5, 26.6, 0.0, -0.4, 0.0], "HSEsol": [25.6, 23.2, 25.0, 1.1, -0.7, 0.5]}, "relaxation_volume_Å3": {"HSE06": 17.7, "DD-r²SCAN": 17.4, "HSEsol": 16.7}, "relaxation_volume_with_the_Fermi_level_at_the_conduction_band_Å3": {"HSE06": 13.3, "DD-r²SCAN": 13.1, "HSEsol": 12.6}, "slopes_of_the_formation_energy": {"meV_per_%_of_biaxial_strain": {"(0 0 1)": {"HSE06": -326, "DD-r²SCAN": -344, "HSEsol": -330}}, "meV_per_%_of_strain_under_uniaxial_stress": {"[1 0 0]": {"HSE06": -173, "DD-r²SCAN": -186, "HSEsol": -169}, "[0 1 0]": {"HSE06": -139, "DD-r²SCAN": -141, "HSEsol": -143}}}}, {"charge": -2, "net_spin_μB": 0, "structure_in_HSE06": {"point_group_within_0.1_Å": "2/m", "in_words": "One Y has 8 O at 2.20 to 2.43 Å and 2 Si at 3.01 to 3.02 Å, and lies on a site of Zr, which in the perfect crystal has 8 neighbours at a mean 2.20 Å. A second has the same distances.", "nearest_atoms_Å": ["Y 1.65 0.00 0.73", "Y -1.65 0.00 -0.73", "O -0.50 0.00 1.25", "O 0.50 0.00 -1.25", "O 1.66 2.20 0.36", "O -1.66 2.20 -0.36", "O 1.66 -2.20 0.36", "O -1.66 -2.20 -0.36", "O 3.85 0.00 1.14", "O -3.85 0.00 -1.14", "O 1.68 -1.27 2.76", "O 1.68 1.27 2.76", "O -1.68 1.27 -2.76", "O -1.68 -1.27 -2.76", "O -2.99 0.00 1.29", "O 2.99 0.00 -1.29", "Si -1.71 0.00 2.27", "Si 1.71 0.00 -2.27", "Si 1.66 0.00 3.75", "Si -1.66 0.00 -3.75"]}, "Bader_charges_and_volumes_in_HSE06": "Y +2.32 e and 11.1 Å³; Y +2.32 e and 11.1 Å³", "elastic_dipole_eV": {"HSE06": [24.3, 24.2, 27.6, 0.0, -0.8, 0.0], "DD-r²SCAN": [25.1, 25.0, 28.7, 0.0, -0.8, 0.0], "r²SCAN": [23.5, 23.5, 27.1, 0.0, -0.7, 0.0], "HSEsol": [24.5, 24.5, 27.1, 0.0, -0.8, 0.0]}, "relaxation_volume_Å3": {"HSE06": 17.9, "DD-r²SCAN": 17.4, "r²SCAN": 17.4, "HSEsol": 17.0}, "relaxation_volume_with_the_Fermi_level_at_the_conduction_band_Å3": {"HSE06": 9.1, "DD-r²SCAN": 8.8, "r²SCAN": 8.6, "HSEsol": 8.9}, "slopes_of_the_formation_energy": {"meV_per_%_of_biaxial_strain": {"(0 0 1)": {"HSE06": -310, "DD-r²SCAN": -319, "r²SCAN": -296, "HSEsol": -319}}, "meV_per_%_of_strain_under_uniaxial_stress": {"[1 0 0], [0 1 0]": {"HSE06": -148, "DD-r²SCAN": -152, "r²SCAN": -141, "HSEsol": -151}}}}], "levels": [{"transition": "(0/-1)", "above_the_valence_band_eV": {"HSE06": 0.51, "DD-r²SCAN": 1.2, "HSEsol": 0.46}, "growth_of_its_distance_from_the_valence_band_meV_per_GPa": {"HSE06": -2, "DD-r²SCAN": -3, "HSEsol": -2}, "growth_of_its_distance_from_the_conduction_band_meV_per_GPa": {"HSE06": 30, "DD-r²SCAN": 30, "HSEsol": 27}}, {"transition": "(-1/-2)", "above_the_valence_band_eV": {"HSE06": 0.76, "DD-r²SCAN": 1.45, "HSEsol": 0.71}, "growth_of_its_distance_from_the_valence_band_meV_per_GPa": {"HSE06": 1, "DD-r²SCAN": 0, "HSEsol": 2}, "growth_of_its_distance_from_the_conduction_band_meV_per_GPa": {"HSE06": 26, "DD-r²SCAN": 27, "HSEsol": 23}}], "agreement_of_the_methods": "Each of the defect's volumes and slopes has 3 to 4 methods. Of the 15 that aren't close to zero, they agree on every sign, and their range is a median 6% of the largest size.", "series_in_HSE06": {"hydrostatic_pressure": {"volume_change_%": [-1.5, 0.0, 1.5], "pressure_GPa": [3.49, 0.0, -3.21], "band_gap_eV": [6.585, 6.493, 6.4], "charge_0": {"change_in_formation_energy_meV": [378, 0, -375], "mean_distance_from_Y_to_its_7_nearest_O_Å": [2.263, 2.277, 2.291]}, "charge_-1": {"change_in_formation_energy_meV": [372, 0, -369], "mean_distance_from_Y_to_its_8_nearest_O_Å": [2.287, 2.301, 2.314]}, "charge_-2": {"change_in_formation_energy_meV": [377, 0, -375], "mean_distance_from_Y_to_its_8_nearest_O_Å": [2.289, 2.302, 2.316]}, "(0/-1)_above_the_valence_band_eV": [0.507, 0.513, 0.519], "(-1/-2)_above_the_valence_band_eV": [0.765, 0.76, 0.755]}, "biaxial_strain_on_(0 0 1)": {"strain_%": [-2.0, -1.0, 0.0, 1.0, 2.0], "stress_GPa": [-8.5, -4.03, 0.0, 3.61, 6.8], "volume_change_per_unit_strain": 1.37, "band_gap_eV": [6.677, 6.583, 6.493, 6.401, 6.307], "rise_of_the_valence_top_beyond_its_mean_slope_meV": [0, 2, 0, 2, 7], "charge_0": {"change_in_formation_energy_meV": [725, 353, 0, -331, -639], "mean_distance_from_Y_to_its_7_nearest_O_Å": [2.254, 2.265, 2.277, 2.289, 2.302]}, "charge_-1": {"change_in_formation_energy_meV": [665, 332, 0, -319, -619], "mean_distance_from_Y_to_its_8_nearest_O_Å": [2.282, 2.292, 2.301, 2.31, 2.32]}, "charge_-2": {"change_in_formation_energy_meV": [653, 314, 0, -306, -598], "mean_distance_from_Y_to_its_8_nearest_O_Å": [2.285, 2.293, 2.302, 2.312, 2.321]}, "(0/-1)_above_the_valence_band_eV": [0.454, 0.492, 0.513, 0.526, 0.534], "(-1/-2)_above_the_valence_band_eV": [0.748, 0.743, 0.76, 0.774, 0.781]}, "uniaxial_stress_along_[1 0 0]_unless_another_is_named": {"strain_%": [-1.0, 0.0, 1.0], "stress_GPa": [-3.79, 0.0, 3.49], "volume_change_per_unit_strain": 0.65, "band_gap_eV": [6.536, 6.493, 6.449], "charge_0": {"direction": ["[0 1 0]", null, "[1 0 0]"], "change_in_formation_energy_meV": [118, 0, -211], "mean_distance_from_Y_to_its_7_nearest_O_Å": [2.271, 2.277, 2.283]}, "charge_-1": {"direction": ["[0 1 0]", null, "[1 0 0]"], "change_in_formation_energy_meV": [142, 0, -172], "mean_distance_from_Y_to_its_8_nearest_O_Å": [2.296, 2.301, 2.305]}, "charge_-2": {"direction": ["[0 1 0]", null, "[1 0 0]"], "change_in_formation_energy_meV": [151, 0, -146], "mean_distance_from_Y_to_its_8_nearest_O_Å": [2.298, 2.302, 2.306]}, "(0/-1)_above_the_valence_band_eV": [0.537, 0.513, 0.552], "(-1/-2)_above_the_valence_band_eV": [0.77, 0.76, 0.786]}}, "run_times": ["HSE06 relaxation and search for lower states of the perfect supercell, in the DFT code (180 atoms): 40 s on one H100.", "HSE06 relaxation and search for lower states, in the DFT code, 3 runs (180 atoms): 35 to 68 s each on one H100.", "HSE06 relaxations and searches for lower states under strain of the perfect supercell, in the DFT code, 4 runs (180 atoms): 57 to 122 s each on one H200.", "HSE06 relaxations and searches for lower states under strain, in the DFT code, 3 runs (180 atoms): 284 to 356 s each on one H100.", "DD-r²SCAN relaxation and search for lower states of the perfect supercell, in the DFT code (180 atoms): 60 s on one H100.", "DD-r²SCAN relaxation and search for lower states, in the DFT code, 3 runs (180 atoms): 66 to 82 s each on one H100.", "r²SCAN relaxation and search for lower states of the perfect supercell, in the DFT code (180 atoms): 416 s on 8 vCPUs (AMD EPYC).", "r²SCAN relaxation and search for lower states, in the DFT code, 3 runs (180 atoms): 435 to 1,560 s each on 8 vCPUs (AMD EPYC 9755).", "HSEsol relaxation and search for lower states of the perfect supercell, in the DFT code (180 atoms): 60 s on one H100.", "HSEsol relaxation and search for lower states, in the DFT code, 3 runs (180 atoms): 52 to 102 s each on one H100."]}